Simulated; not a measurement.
{"reaction": "Nb((CH3)3CN)(N(CH3)2)3 + SiH4 → Nb((CH3)3CN)(N(CH3)2)2(SiH3) + HN(CH3)2", "what": "Silylation in the gas: the SiH3 of SiH4 takes the place of N(CH3)2 on Nb, and that leaves with its H.", "abbreviations": {"(CH3)3CN": "tert-butylimido, bound by N"}, "about": "One reaction of two uncharged molecules in the gas. The first is a precursor for atomic layer or chemical vapour deposition, a fragment of one or the product of its earlier exchanges, and the other a co-reactant, etchant, by-product or radical that it may meet. Such reactions run where doses overlap, and are only analogues of those on a surface. The reaction was listed by rule, so the same pair may react faster in another way, and its molecules may never have been made. Each is taken as a monomer, though some, such as BH3 and many of Al's, dimerise. Formulas show which atoms are joined, and no multiple bonds.", "method": {"program": "PySCF 2.15.1, in Gaussian basis sets with density fitting. Elements beyond Kr have scalar-relativistic core potentials, and lighter ones no relativity.", "search": "The learned potential OrbMol-v2 searched each molecule's shapes, conformers and spins. It sought the path from random guesses with the bonds half made, and by drawing the free molecules together, and followed each saddle down on both sides. Isomers of one complex are taken to interconvert freely.", "structures": "The lowest few forms of each molecule and the lowest path's saddles were relaxed in ωB97X-D3(BJ), in def2-TZVP with def2-SVP on C and H. So were that path's intermediates, and the reactants' complex and the deepest one where the potential binds them by over 34 kJ/mol, in one whole spin. That functional also gave the harmonic vibrations (by finite differences), the dipoles, the Mayer bond orders and the Hirshfeld charges, whose free atoms are spherical, spin-restricted Hartree–Fock ones.", "energies": "Single points on those structures in def2-TZVPD, with no counterpoise correction. ωB97M-V is the main method, and each molecule has the spin that is lowest in it. Open shells are unrestricted, and so is a singlet saddle, pair's complex or molecule with a partly filled d shell, where ωB97X-D3(BJ) finds that lower. Those states were tested for stability only in that functional, from which the others start. The d⁰ molecules of Cr, Ru and Os were tested too, unless a doubt says otherwise, but are taken as open shells only where all four functionals prefer that by 8 kJ/mol or more, since exact exchange favours it. Other singlet molecules are restricted and untested. r²SCAN has no exact exchange, and usually puts barriers too low. Spin–orbit coupling is left out, but for the levels of free O, OH and halogen atoms, which are from separate first-order PBE0 runs in our DFT code.", "thermal_terms": "Ideal gases at 1 bar, of rigid rotors with unscaled harmonic vibrations, each in one conformer. The entropy of modes under about 100 cm⁻¹ is damped by Grimme's formula. All the methods share these terms.", "rates": "Transition-state theory from the free reactants over each saddle, with Eckart's tunnelling. That is in series with their meeting, as hard spheres 5 Å across, and with the products' parting, by detailed balance with such a meeting (or for a single product, with its falling apart at kT/h). They're forward rates, in the limit of high pressure, with any complex in a steady state. An error of 10 kJ/mol changes one eightfold at 300 °C. The shared entropies' error can be tenfold too, and isn't in the spread."}, "known_errors": ["Against measurements on small molecules, ωB97M-V missed three of our five marks. Its reaction enthalpies are off by 7 kJ/mol on average (8%) in 27 cases with no transition metal, which passed, and by 20 (24%) in 14 with one, which missed. Its 16 rates of abstraction are off threefold on average, which passed. Its 12 other rates are off twentyfold, and their changes between like cases by 106%, which missed. The worst are its only two of transition metals: Ti(NMe2)4 with NH3 is ten million times too slow, for no known reason, and Fe(CO)4 with H2, which changes spin, 20,000 times too fast. Its 20 activation energies are off by 7 kJ/mol (42%), which missed. In that order CCSD(T), which lacks that Ti case, is off by 6%, 16%, elevenfold, eightfold and 21%. Four more cases have no calculated rate. Nearly all the rates are of silanes and germanes, and none is of Mo, W, Ru, Rh or Ir, nor of an exchange between centres, a silylation, an addition to an oxo or a transfer of O.", "In 47 random cases with a rate, most of them small, a separate search from other random starts gave one over ten times higher in 1 (2%), by 300,000 times, and over ten times lower in 2.", "DFT refines only the potential's lowest saddle for a stage, unless that fails. "], "molecules": {"Nb((CH3)3CN)(N(CH3)2)3": {"spin": "singlet", "reacting_bonds": ["Nb–N 2.00 Å, order 0.85"], "charges_e": ["Nb +0.78"], "dipole_D": 0.88, "symmetry_number": 3}, "SiH4": {"spin": "singlet", "reacting_bonds": ["H–Si 1.48 Å, order 0.96"], "dipole_D": 0.0, "symmetry_number": 12}, "Nb((CH3)3CN)(N(CH3)2)2(SiH3)": {"spin": "singlet", "reacting_bonds": ["Nb–Si 2.62 Å, order 0.87"], "charges_e": ["Nb +0.67"], "dipole_D": 3.6, "symmetry_number": 1}, "HN(CH3)2": {"spin": "singlet", "reacting_bonds": ["H–N 1.01 Å, order 0.98"], "dipole_D": 1.07, "symmetry_number": 1}}, "reaction_enthalpy_at_298_K_kJ_mol": {"ωB97M-V": 71.6, "PW6B95-D3(BJ)": 68.8, "PBE0-D3(BJ)": 60.4, "r²SCAN-D4": 72.9, "range": "12.5 kJ/mol, 18% of their mean size", "signs": "agree"}, "of_which_zero_point_kJ_mol": 10.4, "reaction_entropy_at_298_K_J_mol_K": 59.2, "ωB97M-V_reaction_free_energy_at_1_bar_kJ_mol": {"100 °C": 49.6, "200 °C": 43.8, "300 °C": 38.0, "400 °C": 32.3}, "paths": [{"whole_spin": "singlet", "tries": 224, "path": "The lowest found. A lower one may exist.", "stages": [{"imaginary_mode_cm-1": "570i", "enthalpy_over_the_free_reactants_at_298_K_kJ_mol": {"ωB97M-V": 116.7, "PW6B95-D3(BJ)": 114.2, "PBE0-D3(BJ)": 94.2, "r²SCAN-D4": 102.7, "range": "22.5 kJ/mol, 21% of their mean size", "signs": "agree"}, "of_which_zero_point_kJ_mol": 0.0, "entropy_at_298_K_J_mol_K": -122.4, "parting": ["Nb–N 2.14 Å, order 0.54", "H–Si 2.00 Å, order 0.64"], "forming": ["Nb–Si 4.05 Å, order 0.13", "H–N 1.20 Å, order 0.46"], "charge_on_the_first_reactants_atoms_e": 0.4, "structure_Å": "Nb 0.00 0.00 0.00; C 0.23 0.47 -3.95; H 0.56 0.86 -4.92; H -0.86 0.66 -3.86; H 0.40 -0.61 -3.92; C 0.98 1.16 -2.80; C 2.48 0.86 -2.90; H 2.66 -0.23 -2.84; H 3.03 1.35 -2.09; H 2.89 1.21 -3.86; C 0.75 2.68 -2.85; H -0.32 2.90 -2.73; H 1.09 3.09 -3.81; H 1.30 3.18 -2.04; N 0.49 0.64 -1.54; C -1.75 -2.20 0.76; H -2.85 -2.06 0.85; H -1.29 -1.86 1.70; H -1.55 -3.29 0.70; N -1.20 -1.51 -0.39; C -1.73 -2.01 -1.65; H -1.30 -1.45 -2.49; H -1.48 -3.08 -1.78; H -2.83 -1.92 -1.68; C 2.37 -1.94 0.40; H 1.57 -2.69 0.34; H 2.81 -1.80 -0.60; H 3.15 -2.32 1.09; N 1.81 -0.68 0.91; C 2.83 0.35 1.14; H 2.35 1.24 1.57; H 3.59 -0.02 1.86; H 3.33 0.62 0.20; C -1.55 1.21 2.21; H -1.13 1.70 3.11; H -1.58 0.14 2.42; H -2.59 1.57 2.07; N -0.73 1.51 1.03; C -0.71 2.93 0.73; H -1.73 3.32 0.55; H -0.27 3.50 1.57; H -0.10 3.12 -0.17; Si 0.60 -1.18 3.82; H -0.82 -1.69 4.00; H 1.35 -0.92 1.99; H 1.36 -2.13 4.71; H 0.55 0.07 4.67"}], "lowest_complexes_found": [{"what": "the products' complex", "enthalpy_over_the_free_reactants_at_298_K_kJ_mol": {"ωB97M-V": 9.2, "PW6B95-D3(BJ)": 8.4, "PBE0-D3(BJ)": 0.5, "r²SCAN-D4": 13.6, "range": "13.1 kJ/mol, of values near zero", "signs": "too near zero to tell"}, "entropy_at_298_K_J_mol_K": -143.1, "parting": ["Nb–N 2.41 Å, order 0.31", "H–Si 2.88 Å, order 0.00"], "forming": ["Nb–Si 2.64 Å, order 0.89", "H–N 1.02 Å, order 0.93"], "charge_on_the_first_reactants_atoms_e": 0.16}]}], "rates": {"°C": [100, 200, 300, 400], "log10_rate_constant_cm3_per_molecule_and_s": {"ωB97M-V": [-29.1, -25.5, -23.2, -21.5], "PW6B95-D3(BJ)": [-28.8, -25.3, -22.9, -21.3], "PBE0-D3(BJ)": [-26.0, -23.0, -21.1, -19.7], "r²SCAN-D4": [-27.1, -24.0, -21.9, -20.4], "range": [3.1, 2.5, 2.1, 1.8]}, "ωB97M-V_log10_chance_per_collision": [-19.7, -16.2, -13.9, -12.2], "ωB97M-V_limited_at_300_°C_by": "a saddle", "ωB97M-V_tunnelling_factor_at_the_highest_saddle": [1.2, 1.1, 1.1, 1.1]}, "run_times": ["search over shapes, conformers and spins, with the learned potential OrbMol-v2, 2 runs (37 to 42 atoms): 135 to 233 s each on 16 vCPUs (AMD EPYC).", "ωB97X-D3(BJ) relaxations and vibrations, and single points in four functionals, in PySCF (42 atoms): 8,097 s on 32 vCPUs (AMD EPYC).", "search over shapes, conformers and spins, with the learned potential OrbMol-v2, 2 runs (5 to 10 atoms): 13 to 25 s each on 4 vCPUs (AMD EPYC, Intel Xeon).", "ωB97X-D3(BJ) relaxations and vibrations, and single points in four functionals, in PySCF, 2 runs (5 to 10 atoms): 24 to 95 s each on 4 vCPUs (AMD EPYC).", "ωB97X-D3(BJ) relaxations and vibrations, and single points in four functionals, in PySCF (37 atoms): 5,886 s on 16 vCPUs (AMD EPYC).", "search for a reaction's path, with the learned potential OrbMol-v2 (47 atoms): 3,567 s on 16 vCPUs (AMD EPYC).", "ωB97X-D3(BJ) saddle search and vibrations, and single points in four functionals, in PySCF (47 atoms): 9,902 s on 32 vCPUs (Intel Xeon).", "ωB97X-D3(BJ) relaxation of a complex, its vibrations, and single points in four functionals, in PySCF (47 atoms): 11,463 s on 32 vCPUs (AMD EPYC).", "search for a reaction's path, with the learned potential OrbMol-v2 (47 atoms): 1,023 s on 32 vCPUs (Intel Xeon)."]}